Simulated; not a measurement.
{"property": "segregation of a dopant, solute or vacancy to a planar fault", "host": "Ag", "host_structure": "fcc", "fault": "top of the slip by 1/6[1 1 -2] on (1 1 1)", "guest": "Hf on a site of Ag", "series": ["Guests on sites of Ag at the top of the slip by 1/6[1 1 -2] on (1 1 1) in fcc Ag"], "definition": "A segregation energy is that of the cell with the guest at a site, less that with it at the reference, 10.7 Å from the fault's middle. A negative one means that the fault binds the guest. The crystal has slipped by 0.52 of the vector, where its energy is highest, so a negative one lowers the barrier to slip.", "method": "r²SCAN, with plane waves and PAW, in a fixed periodic cell of 108 sites, in which the faults lie 21 Å apart and the guest 10.1 Å from its images. The learned potential PET-MAD, which knows no charge, relaxed 15 starts, with the guest or its neighbours pushed off each site. r²SCAN relaxed every atom, from each ideal site, keeping each start's symmetry, with each atomic plane's centre held sideways. The plane waves faded out smoothly about a cutoff of 420 eV, with Gaussian smearing of 0.2 eV, and energies are taken to zero width. It was relaxed on 4×4×1 k-points, and its energy is on 6×6×2. The DFT code's search for lower electronic states ran on each final structure, on the coarser mesh, and included magnetic ones. PBEsol and RPBE repeated the main sites as single points on r²SCAN's structures, at 330 and 330 eV. The structures were scaled by 0.988 for PBEsol and 1.026 for RPBE, which brings the pure host to that functional's own volume. There is no spin–orbit coupling, and no vibration or temperature. Neighbours are listed out to 3.54 Å, or to 1.22 times the nearest one's distance if that is more.", "known_errors": "These segregation energies haven't been checked against measurements. Wider or longer cells, or denser k-meshes, moved the energies of ten substitutional solutes in nonmagnetic elemental metals by 0.005 eV (5%) on average, and at most by 0.02. Larger cells weren't tried in compounds. A search with three times the starts and no symmetry changed one of 13 cases drawn at random, none of them an interstitial, by over 0.01 eV. That was Ni in TiN, by 0.06, which can leave its site in several directions. A metal's expansion is an estimate, corrected by the finer mesh's stress and a guessed stiffness, and can differ by 0.05 Å from its relaxed structure's.", "segregation_energy_on_the_site_nearest_the_fault's_middle_eV": {"r2SCAN": 0.02, "PBEsol": 0.016, "RPBE": 0.025}, "agreement": "The methods agree on the sign. They span 0.009, or 44% of their mean size.", "lowest_site_near_the_fault": {"height_ang": -3.59, "segregation_energy_eV": {"r2SCAN": 0.002, "PBEsol": 0.004, "RPBE": -0.001}}, "sites": [{"height_ang": -1.22, "segregation_energy_eV": {"r2SCAN": 0.02, "PBEsol": 0.016, "RPBE": 0.025}, "r2SCAN": {"without_the_guest": {"neighbours_ang": "2 Ag at 2.839, 9 Ag at 2.904, 1 Ag at 3.479, 1 Ag at 3.527", "bader_charge_e": 0.0}, "neighbours_ang": "2 Ag at 2.856, 2 Ag at 2.905, 2 Ag at 2.914, 2 Ag at 2.922, 2 Ag at 2.939, 1 Ag at 2.944, 1 Ag at 3.421, 1 Ag at 3.452", "move_off_the_site_ang": 0.04, "bader_charge_e": 1.64, "segregation_on_the_coarser_mesh_eV": 0.006}}, {"height_ang": -3.59, "segregation_energy_eV": {"r2SCAN": 0.002, "PBEsol": 0.004, "RPBE": -0.001}, "r2SCAN": {"without_the_guest": {"neighbours_ang": "12 Ag at 2.903", "bader_charge_e": 0.0}, "neighbours_ang": "6 Ag at 2.911, 5 Ag at 2.919, 1 Ag at 2.922", "move_off_the_site_ang": 0.01, "bader_charge_e": 1.64, "segregation_on_the_coarser_mesh_eV": 0.001}}, {"height_ang": -5.96, "segregation_energy_eV": {"r2SCAN": 0.006}, "r2SCAN": {"without_the_guest": {"neighbours_ang": "12 Ag at 2.903", "bader_charge_e": 0.0}, "neighbours_ang": "6 Ag at 2.911, 6 Ag at 2.919", "move_off_the_site_ang": 0.0, "bader_charge_e": 1.64, "segregation_on_the_coarser_mesh_eV": 0.013}}, {"height_ang": -8.33, "segregation_energy_eV": {"r2SCAN": 0.004}, "r2SCAN": {"without_the_guest": {"neighbours_ang": "12 Ag at 2.903", "bader_charge_e": 0.0}, "neighbours_ang": "6 Ag at 2.911, 6 Ag at 2.918", "move_off_the_site_ang": 0.0, "bader_charge_e": 1.64, "segregation_on_the_coarser_mesh_eV": 0.006}}, {"height_ang": -10.7, "role": "the reference", "stands_at_eV": 0.0, "r2SCAN": {"without_the_guest": {"neighbours_ang": "12 Ag at 2.903", "bader_charge_e": 0.0}, "neighbours_ang": "6 Ag at 2.910, 6 Ag at 2.918", "move_off_the_site_ang": 0.0, "bader_charge_e": 1.64}}], "change_in_the_fault's_energy_for_each_percent_of_those_sites_mJ_per_m2": {"about": "It's an estimate for dilute guests spread at random, with no segregation. One part sums the energies on the 6 atomic planes of Ag nearest the fault, and is uncertain by about 0.7, from the reference alone. The other is from the fault's own stress, as each per cent changes the lattice by +0.064%, taken as alike along all axes.", "r2SCAN": 1.7, "its_parts": {"from_the_sites": 1.2, "from_the_lattice": 0.5}}, "relaxation_volume_at_the_reference_from_the_cell's_pressure_r2SCAN_ang3": 3.3, "clean_fault_r2SCAN": {"energy_mJ_per_m2": 103, "expansion_along_the_normal_ang": 0.07, "volume_for_each_site_ang3": 17.36}, "perfect_crystal_r2SCAN": {"space_group": "Fm-3m (225)", "unstrained_cell_to_which_the_indices_refer": {"a_ang": 4.105, "b_ang": 4.105, "c_ang": 4.105, "alpha": 90.0, "beta": 90.0, "gamma": 90.0}, "bulk_modulus_at_fixed_shape_and_sites_GPa": 103}, "structures_r2SCAN": {"about": "The atoms are those nearest the guest, in Å from it, with z along the fault's normal.", "cell_ang": [[8.708, -5.028, 0.0], [0.0, 10.055, 0.0], [0.755, 0.436, 21.407]], "at_a_height_of_-1.22_ang": ["Hf 0.000 0.000 0.000", "Ag 0.759 -1.268 2.444", "Ag -0.718 1.291 2.444", "Ag 1.450 -2.518 -0.025", "Ag -1.455 2.515 -0.025", "Ag 1.447 2.528 -0.048", "Ag 2.913 -0.011 -0.048", "Ag -1.465 -2.528 -0.050", "Ag -2.922 -0.005 -0.050", "Ag 1.447 -0.845 -2.415", "Ag -0.008 1.676 -2.415", "Ag -1.457 -0.841 -2.416", "Ag -2.129 -1.229 2.379", "Ag 2.169 1.252 2.376", "Ag 2.891 1.669 -2.414", "Ag -0.003 -3.349 -2.412", "Ag -2.902 1.672 -2.412", "Ag -0.694 -3.754 2.405", "Ag -3.598 1.276 2.405", "Ag 3.651 -1.249 2.409", "Ag 0.744 3.786 2.409", "Ag -0.704 -0.406 4.787", "Ag 2.211 -3.773 2.411", "Ag -2.162 3.802 2.411", "Ag 4.342 2.507 -0.042", "Ag -0.007 5.027 -0.039", "Ag 4.350 -2.520 -0.039", "Ag 2.904 -3.357 -2.414", "Ag -1.455 4.194 -2.414", "Ag -4.368 -0.847 -2.420"], "at_the_reference": ["Hf 0.000 0.000 0.000", "Ag 1.455 2.521 0.000", "Ag 2.910 0.000 0.000", "Ag -1.455 -2.521 0.000", "Ag -2.910 0.000 0.000", "Ag 1.456 -2.521 0.000", "Ag -1.456 2.521 0.000", "Ag 0.000 -1.684 2.383", "Ag 1.459 -0.842 -2.383", "Ag -1.459 0.842 2.383", "Ag 0.000 1.684 -2.383", "Ag 1.457 0.841 2.385", "Ag -1.457 -0.841 -2.385", "Ag 2.899 1.674 -2.375", "Ag -2.899 -1.674 2.375", "Ag 0.000 -3.349 -2.375", "Ag 2.901 -1.674 2.375", "Ag -2.901 1.674 -2.375", "Ag 0.000 3.349 2.375", "Ag 4.354 2.514 0.000", "Ag 0.000 5.028 0.000", "Ag -4.354 2.514 0.000", "Ag 2.908 3.355 2.376", "Ag -4.359 -0.841 -2.376", "Ag 4.359 0.841 2.376", "Ag -2.908 -3.355 -2.376", "Ag 1.451 -0.839 4.750", "Ag 0.001 -1.676 -4.750", "Ag 1.452 -4.197 2.377", "Ag 2.909 -3.356 -2.377"]}, "run_times": ["r²SCAN relaxation of the perfect crystal, in the DFT code (1 atoms): 11 s on 8 vCPUs (AMD EPYC).", "r²SCAN single points of the perfect crystal, in the DFT code (9 atoms): 43 s on 8 vCPUs (AMD EPYC).", "r²SCAN relaxations and single points along a slip, in the DFT code, 2 runs (9 atoms): 97 to 761 s each on 16 vCPUs (AMD EPYC).", "a search of a guest's sites and forms on the learned potential PET-MAD (108 atoms): 45 s on 16 vCPUs (AMD EPYC).", "r²SCAN runs of the wide cell without a guest, in the DFT code, 2 runs (108 atoms): 92 to 490 s each on 16 vCPUs (AMD EPYC, Intel Xeon 6975P-C).", "r²SCAN relaxation and single point of a guest at one site, in the DFT code, 5 runs (108 atoms): 1,236 to 2,003 s each on 16 vCPUs (AMD EPYC, Intel Xeon).", "PBEsol search for the perfect crystal's volume, in the DFT code (1 atoms): 5 s on 8 vCPUs (AMD EPYC).", "PBEsol single points on r²SCAN's structures, in the DFT code, 3 runs (108 atoms): 515 to 709 s each on 16 vCPUs (AMD EPYC 9755, Intel Xeon 6975P-C).", "RPBE search for the perfect crystal's volume, in the DFT code (1 atoms): 6 s on 8 vCPUs (AMD EPYC).", "RPBE single points on r²SCAN's structures, in the DFT code, 3 runs (108 atoms): 561 to 862 s each on 16 vCPUs (Intel Xeon, Intel Xeon 6975P-C)."]}